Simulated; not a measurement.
{"series": "Wet etching by NH₂O⁻, with 3 further water molecules: Si–H, with OH or SiH₃ on the centre", "what_changes": "the number of SiH₃ groups on the centre", "about": "These values are gathered from the members' own records, and the series may have further members that aren't given here. A pair of members is compared in the methods that have both. The methods disagree on it if two put it in opposite orders, each by more than any stated margin, and it's otherwise too close to tell if one is within that margin. Signs are counted likewise. A percentage is null where the mean size is within the margin. Agreement between methods doesn't show that they're right.", "quantities": [{"quantity": "the free-energy barrier at 25 °C, in kJ/mol, as the largest rise from the separate reactants, their complex or an intermediate", "methods_and_checks": ["Each cluster is a free molecule, whose name gives the bond that breaks after a dash, or as atoms 1 and 2 of its SMILES, and one step's rate isn't a film's etch rate. The functionals' values are def2-TZVPD single points by PySCF 2.15.1, in SMD water unless another continuum is named, on B3LYP-D4's structures, which a learned potential proposed, and with B3LYP-D4's vibrations. Any CCSD(T) is Psi4 1.11's DLPNO, with MP2's correction to the basis limit and ωB97M-V's solvation. The separate reactants are the cluster alone, and the etchant with its waters, each at 1 mol/L but for water, which is pure. Every method's barrier is along the path whose top is the lowest found by ωB97M-V, though it may start from a minimum beside that path, and every method's highest free energy is on that same path, which needn't be the lowest by the other methods. These calculations missed their check against measurements. ωB97M-V's barriers are 13 kJ/mol (17%) off on average for molecules in water, and order 49 of 53 clearly different pairs rightly, but its differences are about as far off as the measured ones are large. Against films' etch rates it's 27 kJ/mol (30%) off for Si, Ge and their compounds, and 44 (54%) too low for metals' oxides. It orders only 24 of 35 clear pairs of films rightly, and wrongly makes nitride faster than silica in dilute HF, and Ge slower than Si in H₂O₂."], "members": [{"member": "Si(OH)₃–H", "note": "Associative.", "ωB97M-V": 65.0, "PBE0-D3(BJ)": 69.9, "r²SCAN-D4": 64.3, "LC-ωPBE-D3(BJ)": 70.4, "CCSD(T)": 75.2, "ωB97M-V in C-PCM": 68.4}, {"member": "Si(SiH₃)(OH)₂–H", "note": "Associative. Its record lists a doubt.", "ωB97M-V": 65.3, "PBE0-D3(BJ)": 67.5, "r²SCAN-D4": 63.0, "LC-ωPBE-D3(BJ)": 71.3, "CCSD(T)": 76.4, "ωB97M-V in C-PCM": 62.7}, {"member": "Si(SiH₃)₂(OH)–H", "note": "Associative.", "ωB97M-V": 53.9, "PBE0-D3(BJ)": 55.9, "r²SCAN-D4": 46.6, "LC-ωPBE-D3(BJ)": 56.2, "CCSD(T)": 65.9, "ωB97M-V in C-PCM": 54.6}, {"member": "Si(SiH₃)₃–H", "note": "Associative.", "ωB97M-V": 84.2, "PBE0-D3(BJ)": 85.6, "r²SCAN-D4": 76.5, "LC-ωPBE-D3(BJ)": 89.6, "CCSD(T)": 99.5, "ωB97M-V in C-PCM": 85.9}], "agreement": {"margin": 4.0, "all methods": {"on_each_member's_sign": {"agree": 4, "disagree": 0}, "on_each_pair's_order": {"agree": 5, "disagree": 0, "too_close_to_tell": 1}}, "PBE0-D3(BJ) against ωB97M-V": {"on_each_member's_sign": {"agree": 4, "disagree": 0}, "on_each_pair's_order": {"agree": 5, "disagree": 0, "too_close_to_tell": 1}, "mean_difference": 2.62, "mean_absolute_difference_as_percent_of_the_mean_size": 3.9, "mean_absolute_difference_in_changes_between_members_as_percent_of_their_mean_size": 11.7}, "r²SCAN-D4 against ωB97M-V": {"on_each_member's_sign": {"agree": 4, "disagree": 0}, "on_each_pair's_order": {"agree": 5, "disagree": 0, "too_close_to_tell": 1}, "mean_difference": -4.5, "mean_absolute_difference_as_percent_of_the_mean_size": 6.7, "mean_absolute_difference_in_changes_between_members_as_percent_of_their_mean_size": 28.5}, "LC-ωPBE-D3(BJ) against ωB97M-V": {"on_each_member's_sign": {"agree": 4, "disagree": 0}, "on_each_pair's_order": {"agree": 5, "disagree": 0, "too_close_to_tell": 1}, "mean_difference": 4.78, "mean_absolute_difference_as_percent_of_the_mean_size": 7.1, "mean_absolute_difference_in_changes_between_members_as_percent_of_their_mean_size": 12.2}, "CCSD(T) against ωB97M-V": {"on_each_member's_sign": {"agree": 4, "disagree": 0}, "on_each_pair's_order": {"agree": 5, "disagree": 0, "too_close_to_tell": 1}, "mean_difference": 12.2, "mean_absolute_difference_as_percent_of_the_mean_size": 18.1, "mean_absolute_difference_in_changes_between_members_as_percent_of_their_mean_size": 17.8}, "ωB97M-V in C-PCM against ωB97M-V": {"on_each_member's_sign": {"agree": 4, "disagree": 0}, "on_each_pair's_order": {"agree": 5, "disagree": 0, "too_close_to_tell": 1}, "mean_difference": 0.8, "mean_absolute_difference_as_percent_of_the_mean_size": 3.1, "mean_absolute_difference_in_changes_between_members_as_percent_of_their_mean_size": 20.8}}}, {"quantity": "the path's highest free energy above the separate reactants at 25 °C, in kJ/mol", "methods_and_checks": ["Each cluster is a free molecule, whose name gives the bond that breaks after a dash, or as atoms 1 and 2 of its SMILES, and one step's rate isn't a film's etch rate. The functionals' values are def2-TZVPD single points by PySCF 2.15.1, in SMD water unless another continuum is named, on B3LYP-D4's structures, which a learned potential proposed, and with B3LYP-D4's vibrations. Any CCSD(T) is Psi4 1.11's DLPNO, with MP2's correction to the basis limit and ωB97M-V's solvation. The separate reactants are the cluster alone, and the etchant with its waters, each at 1 mol/L but for water, which is pure. Every method's barrier is along the path whose top is the lowest found by ωB97M-V, though it may start from a minimum beside that path, and every method's highest free energy is on that same path, which needn't be the lowest by the other methods. These calculations missed their check against measurements. ωB97M-V's barriers are 13 kJ/mol (17%) off on average for molecules in water, and order 49 of 53 clearly different pairs rightly, but its differences are about as far off as the measured ones are large. Against films' etch rates it's 27 kJ/mol (30%) off for Si, Ge and their compounds, and 44 (54%) too low for metals' oxides. It orders only 24 of 35 clear pairs of films rightly, and wrongly makes nitride faster than silica in dilute HF, and Ge slower than Si in H₂O₂."], "members": [{"member": "Si(OH)₃–H", "ωB97M-V": 44.6, "PBE0-D3(BJ)": 44.0, "r²SCAN-D4": 38.1, "LC-ωPBE-D3(BJ)": 51.7, "CCSD(T)": 55.2, "ωB97M-V in C-PCM": 40.5}, {"member": "Si(SiH₃)(OH)₂–H", "ωB97M-V": 46.9, "PBE0-D3(BJ)": 43.3, "r²SCAN-D4": 37.9, "LC-ωPBE-D3(BJ)": 55.1, "CCSD(T)": 57.8, "ωB97M-V in C-PCM": 39.3}, {"member": "Si(SiH₃)₂(OH)–H", "ωB97M-V": 42.4, "PBE0-D3(BJ)": 41.4, "r²SCAN-D4": 29.8, "LC-ωPBE-D3(BJ)": 49.0, "CCSD(T)": 54.1, "ωB97M-V in C-PCM": 36.6}, {"member": "Si(SiH₃)₃–H", "ωB97M-V": 84.2, "PBE0-D3(BJ)": 85.6, "r²SCAN-D4": 76.5, "LC-ωPBE-D3(BJ)": 89.6, "CCSD(T)": 99.5, "ωB97M-V in C-PCM": 85.9}], "agreement": {"margin": 4.0, "all methods": {"on_each_member's_sign": {"agree": 4, "disagree": 0}, "on_each_pair's_order": {"agree": 3, "disagree": 0, "too_close_to_tell": 3}}, "PBE0-D3(BJ) against ωB97M-V": {"on_each_member's_sign": {"agree": 4, "disagree": 0}, "on_each_pair's_order": {"agree": 3, "disagree": 0, "too_close_to_tell": 3}, "mean_difference": -0.95, "mean_absolute_difference_as_percent_of_the_mean_size": 3.0, "mean_absolute_difference_in_changes_between_members_as_percent_of_their_mean_size": 12.1}, "r²SCAN-D4 against ωB97M-V": {"on_each_member's_sign": {"agree": 4, "disagree": 0}, "on_each_pair's_order": {"agree": 4, "disagree": 0, "too_close_to_tell": 2}, "mean_difference": -8.95, "mean_absolute_difference_as_percent_of_the_mean_size": 16.4, "mean_absolute_difference_in_changes_between_members_as_percent_of_their_mean_size": 15.3}, "LC-ωPBE-D3(BJ) against ωB97M-V": {"on_each_member's_sign": {"agree": 4, "disagree": 0}, "on_each_pair's_order": {"agree": 4, "disagree": 0, "too_close_to_tell": 2}, "mean_difference": 6.82, "mean_absolute_difference_as_percent_of_the_mean_size": 12.5, "mean_absolute_difference_in_changes_between_members_as_percent_of_their_mean_size": 7.0}, "CCSD(T) against ωB97M-V": {"on_each_member's_sign": {"agree": 4, "disagree": 0}, "on_each_pair's_order": {"agree": 3, "disagree": 0, "too_close_to_tell": 3}, "mean_difference": 12.1, "mean_absolute_difference_as_percent_of_the_mean_size": 22.2, "mean_absolute_difference_in_changes_between_members_as_percent_of_their_mean_size": 11.7}, "ωB97M-V in C-PCM against ωB97M-V": {"on_each_member's_sign": {"agree": 4, "disagree": 0}, "on_each_pair's_order": {"agree": 3, "disagree": 0, "too_close_to_tell": 3}, "mean_difference": -3.95, "mean_absolute_difference_as_percent_of_the_mean_size": 8.8, "mean_absolute_difference_in_changes_between_members_as_percent_of_their_mean_size": 23.2}}}]}